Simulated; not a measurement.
{"title": "C (adatom) + Sb (top layer) → C (top layer) + Sb (adatom), on Si(001)-2×1, with its top layer of Sb", "sort": "incorporation of an adatom", "process": "epitaxy on Si from the vapour, or its doping, pretreatment or contamination", "equation": "C (adatom) + Sb (top layer) → C (top layer) + Sb (adatom)", "surface": "Si(001)-2×1, with its top layer of Sb: rows of dimers, eight to a cell. It is clean.", "series": [{"series": "incorporation of an adatom, as the top layers change (dopant: C; crystal: Si; face: (001)-2×1; cover: none)", "what_changes": "the top layers", "here": "with its top layer of Sb"}, {"series": "incorporation of an adatom, as the dopant changes (crystal: Si; face: (001)-2×1; cover: none; top layers: with its top layer of Sb)", "what_changes": "the dopant", "here": "C"}], "method": {"slab": "The slab has 7 atomic layers, and was built at the bulk's r²SCAN+rVV10 lattice constants. Its lowest two layers are held, as is the underside's ending of H. The top's reconstruction and cover were chosen, and weren't tested against others. For this record DFT relaxed all but the 64 held atoms of the slab's 145 (Si₉₆Sb₁₆CH₃₂), in a periodic cell of 15.37 by 15.37 Å at 90° (2.36 nm²) that is 25 Å high.", "dft": "Plane-wave PAW DFT in our DFT code, with a cutoff of 510 eV (around which the plane waves fade out), the single k-point (0.25, 0.25), Gaussian smearing of 0.02 eV and a dipole correction. Structures were converged on r²SCAN+rVV10's own forces, to 0.03 eV/Å unless a doubt says otherwise, by our optimiser, in which a learned potential only chooses the next point. Each energy is then a single point with a search for lower electronic states, magnetic ones included. The values in HSE06-D3(BJ), rev-vdW-DF2 and RPBE are such single points on r²SCAN+rVV10's structures, and not those methods' own minima or saddles. RPBE has no dispersion term, so can put a state that dispersion binds, as it does a large adsorbed molecule, far too high.", "search": "Where a state's sites or forms were searched, that was done with the potential PET-MAD (PET-MAD-S 1.6, learned from r²SCAN without spin), with D3(BJ) added. DFT relaxed the lowest few, and its lowest is given, passing over any that were seen to have split or swapped atoms. A lower form may exist. Further starts, with the atom inside an opened dimer, were built by rule.", "warnings": "The optimiser's points go through the program's interface for dynamics, which can warn of a trajectory's energy whenever the search jumps to an unrelated structure. A real change of electronic state at a given structure shows against its single point, and is then listed as a doubt."}, "known_errors": ["This sort of energy hasn't been checked against measurements.", "On our structures, mostly of non-metals, VASP's single points repeated 133 of r²SCAN+rVV10's barriers to 0.008 eV on average (1% of their mean size), and 159 reaction energies to 0.012 eV (1%). A finer k-mesh moved such values by under 0.01 eV on average (under 1%), and by 0.17 eV at most.", "Energies are electronic ones, extrapolated to no smearing, with no zero-point, thermal or entropy terms and no spin–orbit coupling. They hold for this slab and coverage, and the slab's size wasn't varied for this case."], "doubts": ["Some of these results are doubtful; see the notes after them."], "values": [{"quantity": "incorporation energy", "definition": "The change in energy as an adatom of C and one Sb atom of the top layer swap roles, which is negative where that is favoured. Each adatom is in the lowest place that was found near the site, other than those in which it enters the lattice, which can be lower. No path between the two was calculated.", "eV": {"r²SCAN+rVV10": -2.18, "HSE06-D3(BJ)": -2.06, "rev-vdW-DF2": -2.0, "RPBE": -2.07}, "agreement": "The slab's 3 methods with dispersion agree on the sign, and span 0.18 eV, or 8% of r²SCAN+rVV10's value. RPBE, without dispersion, has the same sign as r²SCAN+rVV10."}], "notes": ["rev-vdW-DF2's values are less sure, since the program warned of the state “C in the top layer, and the Sb atom that it displaced as an adatom nearby” (changed order).", "RPBE's values are less sure, since the program warned of the state “C in the top layer, and the Sb atom that it displaced as an adatom nearby” (changed order)."], "states": {"about": "All of these are r²SCAN+rVV10's, unless a key names another method. An atom's number is its place in the cell, and a bonded neighbour is any atom within about 1.3 times the sum of the covalent radii, which at a saddle can be a mere contact. Bader's charges are left out where their basins were doubtful, and on a slab with covalent bonds between like atoms, where their signs can mislead. Löwdin's are on another scale, and are too positive by the electrons that their orbitals miss, as their mean shows. Atoms' moments are Hirshfeld's. A slab's gap and edges are those of the whole thin slab at its k-points, surface states and underside included, so they aren't the material's own. Those points omit Γ, so they can overstate even the slab's gap, and serve only to compare states. The dipole is the whole cell's, and is positive where its positive end is on top.", "each": [{"state": "C as an adatom", "formula": "Si₉₆Sb₁₆CH₃₂", "forms_relaxed_by_dft": 3, "bonded_neighbours_Å": {"C145": "Sb7 2.08, Sb8 2.08", "Sb11": "Si23 2.58, Si27 2.58, Sb12 2.94"}, "loewdin_charges_e": {"C145": -0.64, "Sb11": 0.09, "mean of all atoms": 0.04}, "gap_eV": {"r²SCAN+rVV10": 1.16, "HSE06-D3(BJ)": 1.63}, "band_edges_from_the_vacuum_eV": {"r²SCAN+rVV10": {"highest_filled": -5.34, "lowest_empty": -4.18}, "HSE06-D3(BJ)": {"highest_filled": -5.56, "lowest_empty": -3.94}}, "dipole_e_Å": -0.19, "positions_Å": "Sb7 7.69 3.82 15.42; Sb8 11.53 3.82 15.42; Sb11 8.14 7.70 15.44; Sb12 11.08 7.70 15.44; Si23 7.75 5.80 13.74; Si27 7.80 9.61 13.75; C145 9.61 3.06 15.70"}, {"state": "C in the top layer, and the Sb atom that it displaced as an adatom nearby", "formula": "Si₉₆Sb₁₆CH₃₂", "forms_relaxed_by_dft": 9, "bonded_neighbours_Å": {"Sb145": "C11 2.11, Sb12 2.91", "C11": "Si23 1.85, Si27 1.85, Sb145 2.11"}, "loewdin_charges_e": {"Sb145": 0.35, "C11": -0.76, "mean of all atoms": 0.04}, "moments_muB": {"cell": 0.0, "Sb145": -0.68, "C11": 0.43, "Sb12": 0.13}, "gap_eV": {"r²SCAN+rVV10": 0.84, "HSE06-D3(BJ)": 1.22}, "band_edges_from_the_vacuum_eV": {"r²SCAN+rVV10": {"highest_filled": -5.24, "lowest_empty": -4.4}, "HSE06-D3(BJ)": {"highest_filled": -5.43, "lowest_empty": -4.21}}, "dipole_e_Å": -0.13, "positions_Å": "C11 7.96 7.69 14.53; Sb12 11.74 7.69 15.43; Si23 7.76 6.02 13.74; Si27 7.76 9.35 13.74; Sb145 8.99 7.67 16.37"}]}, "notes_on_the_results": {"doubts": ["The slab is bonded otherwise in the state “C in the top layer, and the Sb atom that it displaced as an adatom nearby” than in “C as an adatom” (Sb7–Sb8 formed), so the energy between them includes that rebuilding.", "The single point of the state “C as an adatom” has a force of 0.15 eV/Å, where the run that made its structure had 0.01."]}, "run_times": ["relaxations with the learned potential PET-MAD and D3(BJ), 2 runs (145 atoms): 375 to 664 s each on 8 vCPUs (AMD EPYC, Intel Xeon).", "r²SCAN+rVV10 relaxation in our DFT code, with the learned potential PET-MAD choosing the steps, 19 runs (145 atoms): 174 to 849 s each on 16 vCPUs (AMD EPYC, Intel Xeon).", "r²SCAN+rVV10 single point in our DFT code, with a search for lower electronic states, 19 runs (145 atoms): 272 to 869 s each on 16 vCPUs (AMD EPYC, Intel Xeon).", "rev-vdW-DF2 single point in our DFT code, with a search for lower electronic states, 2 runs (145 atoms): 171 to 407 s each on 16 vCPUs (AMD EPYC).", "RPBE single point in our DFT code, with a search for lower electronic states, 2 runs (145 atoms): 111 to 336 s each on 16 vCPUs (AMD EPYC).", "HSE06-D3(BJ) single point in our DFT code, with a search for lower electronic states, 2 runs (145 atoms): 22 to 40 s each on one H200."]}